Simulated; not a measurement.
{"formula": "Sr3C3H2", "space_group": "Cmcm", "property": "orbital make-up of the electronic states", "method": {"name": "r²SCAN, with Löwdin's projections of the states", "program": "our DFT code", "known_error": "In our tests on 61 crystals, our DFT code and VASP agreed within 0.05 eV on a centre and 1 point on a share nine times in ten, but another choice of orbitals often changes a share by 10 to 60% of itself, and typically moves a centre by 0.1 eV, or by 0.3 for an early metal's d and 0.7 for a metal's p."}, "notes": ["Our DFT code projects the states on free atoms' orbitals, made orthogonal by Löwdin's method, and our own script averages over energy, so counts and shares are approximate.", "A shell's centre is the mean energy of the middle 80% of its filled states, over all its element's atoms, and its marks are the means around their 10% and 90% points. Its count includes its share of the bonds, so a formally empty shell has one too.", "Energies are from the valence-band top, and states are counted down to −12 eV, or −17 for C 2p. A shell may have gaps between its marks, so its centre is a mean and needn't be a level. Weight in a distant band can pull a mark far out, and the centre too.", "The shares of the highest filled and the lowest empty state are means over any states that are degenerate with them. Those within 0.3 eV can differ, since a flatter band nearby can outweigh that state.", "The rest of the states lies in shells that aren't named, such as most elements' outer s, or in no orbital, as between the atoms. Most metals' empty p shells aren't projected on, so their neighbours' counts and shares take in part of that weight.", "The empty d shell of Sr is projected on for the shares, and not for the counts.", "The d shell of Sr is wide enough to take in part of the neighbours' states, so its weight in the filled states can be too high.", "The remaining notes are on the crystal's structure and ground state.", "The gap in r²SCAN is typically 20 to 30% too narrow, by our tests."], "values": {"filled_shells": {"C 2p": {"electrons_per_atom": 3.6, "centre_eV": -3.42, "lower_mark_eV": -9.8, "upper_mark_eV": -0.4}, "H 1s": {"electrons_per_atom": 1.6, "centre_eV": -3.21, "lower_mark_eV": -4.1, "upper_mark_eV": -2.8}}, "shares_within_0.3_eV_of_the_valence_band_top_percent": {"C 2p": 75, "Sr 4d": 21, "H 1s": 1, "the rest": 2}, "shares_within_0.3_eV_of_the_conduction_band_bottom_percent": {"Sr 4d": 78, "C 2p": 12, "H 1s": 1, "the rest": 9}, "shares_of_the_highest_filled_state_percent": {"C 2p": 78, "Sr 4d": 21, "the rest": 1}, "shares_of_the_lowest_empty_state_percent": {"Sr 4d": 79, "C 2p": 11, "H 1s": 1, "the rest": 9}}, "structure": {"cell": {"a": 3.947, "b": 12.871, "c": 11.565}, "sites": [["Sr", "4c", 0, 0.0988, 0.25], ["Sr", "8f", 0, 0.3565, 0.0702], ["C", "4c", 0, 0.7376, 0.25], ["C", "8f", 0, 0.2732, 0.636], ["H", "4a", 0, 0, 0], ["H", "4c", 0, 0.4728, 0.25]], "relaxed_in": "r²SCAN", "starting_structure": "a guess, made by putting other elements into another crystal's structure, and relaxing or resizing it with learned potentials"}, "ground_state": {"method": "r²SCAN", "program": "our DFT code", "energy_above_hull_meV_per_atom": 0, "magnetic_order": "none"}, "run_times": {"this_property": ["Our DFT code, r²SCAN single point with density of states, 2 runs (16 atoms, 147 k-points, 1,125-point k-mesh for the density of states): 44 to 60 s each on 16 vCPUs (Intel Xeon).", "Of these, the runs added for the analysis of the shells (methods run: r²SCAN) used 12 vCPU-minutes.", "Of these, the runs added for the analysis of the band edges (methods run: r²SCAN) used 16 vCPU-minutes.", "A calculation may also rest on runs that weren't added for it."]}}